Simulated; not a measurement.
{"series": "Thermal ALD on Ni(111) with CH3CH(CH3)OH", "what_changes": "the metal's precursor", "about": "These values are gathered from the members' own records, and the series may have further members that aren't given here. A pair of members is compared in the methods that have both. The methods disagree on it if two put it in opposite orders, each by more than any stated margin, and it's otherwise too close to tell if one is within that margin. Signs are counted likewise. A percentage is null where the mean size is within the margin. Agreement between methods doesn't show that they're right.", "quantities": [{"quantity": "the lowest temperature at which the film grows, limited or not, in K", "methods_and_checks": ["Our own mean-field simulations of thermal ALD on one face of the film, every 25 °C from 50 to 650 °C, with rate constants from plane-wave DFT: rev-vdW-DF2's structures and vibrations, and each functional's single points. Doses are 10 Pa of the precursor for 2 s and 100 Pa of each co-reactant for 10 s. optB88-vdW is close kin to rev-vdW-DF2, and RPBE has no dispersion, which can give a molecule a false barrier to landing. The model has only the film's own surface and buries free carbon only where a quantity says so, so it can miss the decomposition that ends a real window. It assumes that by-products never return, so that an uphill cycle can run, that a dose of Si or B limits itself, and that just one layer of a compound film can react in a cycle, and mixes freely. It also assumes that H and a co-reactant's own species don't crowd the precursor's, though in DFT's layers they do. Many windows rest on that, so a note gives rev-vdW-DF2's value with shared crowding where it differs. Each cycle has its own list of steps, whose choice can change a carbon-bearing precursor's growth hundreds of times, and decide whether there is any. A full layer can jam, since a step's products need their whole size in it, which can give a false lack of growth. Growth can be very sensitive to those sizes: making one residue 7% smaller cut one cycle's a hundredfold, and giving fragments that differ only in H their own sizes, in place of one, moved some onsets by over 200 K, in several functionals alike. Growth counts as the film's where it's near its composition, the precursor doesn't go on depositing with its residues, and no one foreign solid stays favoured, with over one atom a nm² of its foreign elements on the face, through all the doses (in unlimited growth, the precursor's) of the last cycle, or of most of the last ones where they swing. One usually is after some dose, so a real film may be impure. Growth doesn't count as self-limited where a longer dose of the precursor, or of a co-reactant with Al or Zn, was found to raise the deposit steeply, to several layers. All four functionals put every checked deposition from a halide, a carbonyl or RuO4 too far uphill, by about half of its enthalpy's mean size, so a lack of growth, or etching, may be false even where they agree. This model missed our pass mark against published processes (70% of each outcome right, and temperatures within 50 K, better than guessing their median and 75% in order). So did an earlier version, whose cases guided its changes. It ran at its own doses, on flat faces, and is fitted to no case, but wasn't built blind to any. Growth counted, self-limited or not, at any temperature that the paper tried, unless one foreign solid stayed favoured. The figures are rev-vdW-DF2's. Its new cases are too few for a pass. Of 6 processes that grew the metal, it grew it in 3, but all of those are just old cases with one more dose. In 6 that grew an oxide or a nitride, it grew no metal, but nothing else either. For 7 precursors, its temperatures of decomposition were a mean 219 K from the published ones (42% of the absolute temperature; +162 K with its sign), or 120 K (23%; +40 K) if their carbon can become graphite, against 85 K for guessing their median. Many of the published ones are only upper bounds, and one is disputed. On the old cases, which are no test of the changes, it grew the metal in 19 of the 24 that did (RPBE in 4, and rev-vdW-DF2 in 2 if every adsorbate crowds every other), and wrongly in 3 of the 11 that didn't. It was off by 78 K (16%; +58 K) in 18 lowest reported temperatures of growth, against 47 K for guessing, and by 267 K (50%; +255 K) in 8 of decomposition, or 126 K (24%; +37 K) with graphite, against 86 K. Temperatures outside 50 to 650 °C count as those ends, and without graphite 9 of the 15 precursors didn't decompose below 650 °C. Most of the processes that grew the metal burn the ligands of Ru, Rh or Ir, and none confirms the model's growth from a chloride, or of a silicide or an aluminide. The model also missed our pass mark on published processes for Co, Cu, Ni, Pt, W and four nitrides, with no silicide or aluminide among them. They were listed beforehand, but the model was then changed after runs on closely related cycles, and a few weren't calculated. In rev-vdW-DF2 it grew the metal in 13 of 15 that did (7 if every adsorbate crowds every other, and 4 in RPBE), though two of those were only a Cu precursor's own decomposition. The count stayed at 13 until more of nitrogen's steps were added, which made it 14, but that came after these results had been seen, so the gain is no test. It grew the metal in just 2 of 12 more that had been set aside as poorer tests. It grew a conducting nitride in 2 of 10 that did, and only from 450 °C. Of 28 that gave an oxide, another nitride or nothing, it wrongly grew the conductor in 11 (4 with that crowding), and nothing in 14. With O₂ or O₃ as the only co-reactant, all 12 processes of Co, Cu, Ni and W really gave oxides, but it gave the metal in 7. It was off by a mean 122 K (23% of the absolute temperature; +89 K with its sign) in 11 lowest reported temperatures of growth, most of all on the nitrides, against 79 K for guessing their median. In 11 temperatures of decomposition, many only bounds and none on Cu or Ni, it was off by 264 K (51%; +264 K), or 135 K (26%; +84 K) with graphite, against 66 K. Those figures count as 650 °C the 2 that didn't grow below that, and the 7 that didn't decompose (1 with graphite)."], "members": [{"member": "Ni(CH2CHCH2)2", "note": "None up to 923 K in rev-vdW-DF2, r²SCAN+rVV10, optB88-vdW and RPBE. The cycles already deposit from 498 K in rev-vdW-DF2 (solid C), 598 K in r²SCAN+rVV10 (solid C) and 473 K in optB88-vdW (solid C), and only the favouring of that solid keeps this from counting. How much of it would form wasn't calculated. With no Hubbard U, rev-vdW-DF2 forms NiO from its elements with a static energy of -1.50 eV, 40% less in size than r²SCAN+rVV10's -2.51, so it may miss an oxide. The precursor's carbon has no sink in the model's main runs, so any that stays shuts the face, and limits the growth by assumption. A lack of deposition by the precursor alone, or a window's upper end, is therefore no sign that it's stable. In the other limit, if its carbon can also become graphite with no barrier, which may be too easy, the precursor alone first goes on depositing at 150 °C in rev-vdW-DF2. Only bare C atoms and chains become graphite, so any other fragments can jam the face, and delay that by over 100 K."}, {"member": "Ni(CH2CHCH2)Cp", "note": "None up to 923 K in rev-vdW-DF2, r²SCAN+rVV10, optB88-vdW and RPBE. The cycles already deposit from 823 K in rev-vdW-DF2 (solid C), 848 K in r²SCAN+rVV10 (solid C) and 798 K in optB88-vdW (solid C), and only the favouring of that solid keeps this from counting. How much of it would form wasn't calculated. With no Hubbard U, rev-vdW-DF2 forms NiO from its elements with a static energy of -1.50 eV, 40% less in size than r²SCAN+rVV10's -2.51, so it may miss an oxide. The precursor's carbon has no sink in the model's main runs, so any that stays shuts the face, and limits the growth by assumption. A lack of deposition by the precursor alone, or a window's upper end, is therefore no sign that it's stable. In the other limit, if its carbon can also become graphite with no barrier, which may be too easy, the precursor alone first goes on depositing at 300 °C in rev-vdW-DF2. Only bare C atoms and chains become graphite, so any other fragments can jam the face, and delay that by over 100 K."}, {"member": "Ni(CO)4", "note": "None up to 923 K in r²SCAN+rVV10. Perhaps lower in RPBE. The cycles already deposit from 348 K in r²SCAN+rVV10 (solid C), and only the favouring of that solid keeps this from counting. How much of it would form wasn't calculated. With no Hubbard U, rev-vdW-DF2 forms NiO from its elements with a static energy of -1.50 eV, 40% less in size than r²SCAN+rVV10's -2.51, so it may miss an oxide. The precursor's carbon has no sink in the model's main runs, so any that stays shuts the face, and limits the growth by assumption. A lack of deposition by the precursor alone, or a window's upper end, is therefore no sign that it's stable. In the other limit, if its carbon can also become graphite with no barrier, which may be too easy, the precursor alone first goes on depositing at 75 °C in rev-vdW-DF2. Only bare C atoms and chains become graphite, so any other fragments can jam the face, and delay that by over 100 K.", "rev-vdW-DF2": 348.0, "optB88-vdW": 348.0, "RPBE": 323.0}, {"member": "Ni(EtCp)2", "note": "None up to 923 K in rev-vdW-DF2, r²SCAN+rVV10, optB88-vdW and RPBE. With no Hubbard U, rev-vdW-DF2 forms NiO from its elements with a static energy of -1.50 eV, 40% less in size than r²SCAN+rVV10's -2.51, so it may miss an oxide. The precursor's carbon has no sink in the model's main runs, so any that stays shuts the face, and limits the growth by assumption. A lack of deposition by the precursor alone, or a window's upper end, is therefore no sign that it's stable. In the other limit, if its carbon can also become graphite with no barrier, which may be too easy, the precursor alone first goes on depositing at 350 °C in rev-vdW-DF2. Only bare C atoms and chains become graphite, so any other fragments can jam the face, and delay that by over 100 K."}, {"member": "Ni(Me-amd)2", "note": "None up to 923 K in rev-vdW-DF2, r²SCAN+rVV10, optB88-vdW and RPBE. The cycles already deposit from 848 K in optB88-vdW (solid C), and only the favouring of that solid keeps this from counting. How much of it would form wasn't calculated. With no Hubbard U, rev-vdW-DF2 forms NiO from its elements with a static energy of -1.50 eV, 40% less in size than r²SCAN+rVV10's -2.51, so it may miss an oxide. The precursor's carbon has no sink in the model's main runs, so any that stays shuts the face, and limits the growth by assumption. A lack of deposition by the precursor alone, or a window's upper end, is therefore no sign that it's stable. In the other limit, if its carbon can also become graphite with no barrier, which may be too easy, the precursor alone first goes on depositing at 300 °C in rev-vdW-DF2. Only bare C atoms and chains become graphite, so any other fragments can jam the face, and delay that by over 100 K."}, {"member": "Ni(acac)2", "note": "None up to 923 K in rev-vdW-DF2, r²SCAN+rVV10, optB88-vdW and RPBE. The cycles already deposit from 873 K in optB88-vdW (solid C), and only the favouring of that solid keeps this from counting. How much of it would form wasn't calculated. With no Hubbard U, rev-vdW-DF2 forms NiO from its elements with a static energy of -1.50 eV, 40% less in size than r²SCAN+rVV10's -2.51, so it may miss an oxide. The precursor's carbon has no sink in the model's main runs, so any that stays shuts the face, and limits the growth by assumption. A lack of deposition by the precursor alone, or a window's upper end, is therefore no sign that it's stable. In the other limit, if its carbon can also become graphite with no barrier, which may be too easy, the precursor alone first goes on depositing at 225 °C in rev-vdW-DF2. Only bare C atoms and chains become graphite, so any other fragments can jam the face, and delay that by over 100 K."}, {"member": "Ni(dmap)2", "note": "None up to 923 K in rev-vdW-DF2, r²SCAN+rVV10, optB88-vdW and RPBE. The cycles already deposit from 373 K in optB88-vdW (solid C), and only the favouring of that solid keeps this from counting. How much of it would form wasn't calculated. With no Hubbard U, rev-vdW-DF2 forms NiO from its elements with a static energy of -1.50 eV, 40% less in size than r²SCAN+rVV10's -2.51, so it may miss an oxide. The precursor's carbon has no sink in the model's main runs, so any that stays shuts the face, and limits the growth by assumption. A lack of deposition by the precursor alone, or a window's upper end, is therefore no sign that it's stable. In the other limit, if its carbon can also become graphite with no barrier, which may be too easy, the precursor alone first goes on depositing at 150 °C in rev-vdW-DF2. Only bare C atoms and chains become graphite, so any other fragments can jam the face, and delay that by over 100 K. "}, {"member": "Ni(iPr-dad)2", "note": "None up to 923 K in rev-vdW-DF2, r²SCAN+rVV10, optB88-vdW and RPBE. With no Hubbard U, rev-vdW-DF2 forms NiO from its elements with a static energy of -1.50 eV, 40% less in size than r²SCAN+rVV10's -2.51, so it may miss an oxide. The precursor's carbon has no sink in the model's main runs, so any that stays shuts the face, and limits the growth by assumption. A lack of deposition by the precursor alone, or a window's upper end, is therefore no sign that it's stable. In the other limit, if its carbon can also become graphite with no barrier, which may be too easy, the precursor alone first goes on depositing at 200 °C in rev-vdW-DF2. Only bare C atoms and chains become graphite, so any other fragments can jam the face, and delay that by over 100 K."}, {"member": "Ni(tmeda)Cl2", "note": "None up to 923 K in rev-vdW-DF2, optB88-vdW and RPBE. The cycles already deposit from 748 K in rev-vdW-DF2 (solid C), 723 K in optB88-vdW (solid C) and 623 K in RPBE (solid C), and only the favouring of that solid keeps this from counting. How much of it would form wasn't calculated. With no Hubbard U, rev-vdW-DF2 forms NiO from its elements with a static energy of -1.50 eV, 40% less in size than r²SCAN+rVV10's -2.51, so it may miss an oxide. The precursor's carbon has no sink in the model's main runs, so any that stays shuts the face, and limits the growth by assumption. A lack of deposition by the precursor alone, or a window's upper end, is therefore no sign that it's stable. In the other limit, if its carbon can also become graphite with no barrier, which may be too easy, the precursor alone first goes on depositing at 500 °C in rev-vdW-DF2. Only bare C atoms and chains become graphite, so any other fragments can jam the face, and delay that by over 100 K. Each functional takes free Ni(tmeda)Cl2 at its own lowest spin, with 0 unpaired electrons in rev-vdW-DF2, but 2 in r²SCAN+rVV10 and 2 in RPBE. On the face they all began from rev-vdW-DF2's spin, so one that favours another may bind it too weakly, by up to several tenths of an eV.", "r²SCAN+rVV10": 748.0}, {"member": "NiCl2", "note": "For this halide the functionals may err downhill. rev-vdW-DF2's enthalpy of NiCl2(g) → Ni(s) + Cl2(g) at 25 °C is 0.29 eV, 63% under CCSD(T)'s 0.78 (which uses the metal's measured sublimation), and optB88-vdW's is near it. So their growth, above all by the precursor alone, may be false or begin too cold. With no Hubbard U, rev-vdW-DF2 forms NiO from its elements with a static energy of -1.50 eV, 40% less in size than r²SCAN+rVV10's -2.51, so it may miss an oxide. In rev-vdW-DF2 NiCl2's dose is over 10,000 times its vapour pressure at 50 to 275 °C, so it would probably just condense there. The model doesn't let it, so any growth there may be false.", "rev-vdW-DF2": 598.0, "r²SCAN+rVV10": 748.0, "optB88-vdW": 623.0, "RPBE": 923.0}, {"member": "NiCp(NO)", "note": "None up to 923 K in rev-vdW-DF2, r²SCAN+rVV10, optB88-vdW and RPBE. The cycles already deposit from 773 K in optB88-vdW (solid C), and only the favouring of that solid keeps this from counting. How much of it would form wasn't calculated. With no Hubbard U, rev-vdW-DF2 forms NiO from its elements with a static energy of -1.50 eV, 40% less in size than r²SCAN+rVV10's -2.51, so it may miss an oxide. The precursor's carbon has no sink in the model's main runs, so any that stays shuts the face, and limits the growth by assumption. A lack of deposition by the precursor alone, or a window's upper end, is therefore no sign that it's stable. In the other limit, if its carbon can also become graphite with no barrier, which may be too easy, the precursor alone first goes on depositing at 300 °C in rev-vdW-DF2. Only bare C atoms and chains become graphite, so any other fragments can jam the face, and delay that by over 100 K."}, {"member": "NiCp2", "note": "None up to 923 K in rev-vdW-DF2, r²SCAN+rVV10, optB88-vdW and RPBE. With no Hubbard U, rev-vdW-DF2 forms NiO from its elements with a static energy of -1.50 eV, 40% less in size than r²SCAN+rVV10's -2.51, so it may miss an oxide. The precursor's carbon has no sink in the model's main runs, so any that stays shuts the face, and limits the growth by assumption. A lack of deposition by the precursor alone, or a window's upper end, is therefore no sign that it's stable. In the other limit, if its carbon can also become graphite with no barrier, which may be too easy, the precursor alone first goes on depositing at 275 °C in rev-vdW-DF2. Only bare C atoms and chains become graphite, so any other fragments can jam the face, and delay that by over 100 K."}], "agreement": {"margin": 25.0, "all methods but RPBE": {"on_each_member's_sign": {"agree": 2, "disagree": 0}, "on_each_pair's_order": {"agree": 1, "disagree": 0}}, "all methods": {"on_each_member's_sign": {"agree": 2, "disagree": 0}, "on_each_pair's_order": {"agree": 1, "disagree": 0}}, "optB88-vdW against rev-vdW-DF2": {"on_each_member's_sign": {"agree": 2, "disagree": 0}, "on_each_pair's_order": {"agree": 1, "disagree": 0}, "mean_difference": 12.5, "mean_absolute_difference_as_percent_of_the_mean_size": 2.6, "mean_absolute_difference_in_changes_between_members_as_percent_of_their_mean_size": 10.0}, "RPBE against rev-vdW-DF2": {"on_each_member's_sign": {"agree": 2, "disagree": 0}, "on_each_pair's_order": {"agree": 1, "disagree": 0}, "mean_difference": 150.0, "mean_absolute_difference_as_percent_of_the_mean_size": 37.0, "mean_absolute_difference_in_changes_between_members_as_percent_of_their_mean_size": 140.0}}}, {"quantity": "the lowest temperature at which the precursor by itself goes on depositing its metal, or a carbide, nitride, oxide or phosphide of it, in K", "methods_and_checks": ["Our own mean-field simulations of thermal ALD on one face of the film, every 25 °C from 50 to 650 °C, with rate constants from plane-wave DFT: rev-vdW-DF2's structures and vibrations, and each functional's single points. Doses are 10 Pa of the precursor for 2 s and 100 Pa of each co-reactant for 10 s. optB88-vdW is close kin to rev-vdW-DF2, and RPBE has no dispersion, which can give a molecule a false barrier to landing. The model has only the film's own surface and buries free carbon only where a quantity says so, so it can miss the decomposition that ends a real window. It assumes that by-products never return, so that an uphill cycle can run, that a dose of Si or B limits itself, and that just one layer of a compound film can react in a cycle, and mixes freely. It also assumes that H and a co-reactant's own species don't crowd the precursor's, though in DFT's layers they do. Many windows rest on that, so a note gives rev-vdW-DF2's value with shared crowding where it differs. Each cycle has its own list of steps, whose choice can change a carbon-bearing precursor's growth hundreds of times, and decide whether there is any. A full layer can jam, since a step's products need their whole size in it, which can give a false lack of growth. Growth can be very sensitive to those sizes: making one residue 7% smaller cut one cycle's a hundredfold, and giving fragments that differ only in H their own sizes, in place of one, moved some onsets by over 200 K, in several functionals alike. Growth counts as the film's where it's near its composition, the precursor doesn't go on depositing with its residues, and no one foreign solid stays favoured, with over one atom a nm² of its foreign elements on the face, through all the doses (in unlimited growth, the precursor's) of the last cycle, or of most of the last ones where they swing. One usually is after some dose, so a real film may be impure. Growth doesn't count as self-limited where a longer dose of the precursor, or of a co-reactant with Al or Zn, was found to raise the deposit steeply, to several layers. All four functionals put every checked deposition from a halide, a carbonyl or RuO4 too far uphill, by about half of its enthalpy's mean size, so a lack of growth, or etching, may be false even where they agree. This model missed our pass mark against published processes (70% of each outcome right, and temperatures within 50 K, better than guessing their median and 75% in order). So did an earlier version, whose cases guided its changes. It ran at its own doses, on flat faces, and is fitted to no case, but wasn't built blind to any. Growth counted, self-limited or not, at any temperature that the paper tried, unless one foreign solid stayed favoured. The figures are rev-vdW-DF2's. Its new cases are too few for a pass. Of 6 processes that grew the metal, it grew it in 3, but all of those are just old cases with one more dose. In 6 that grew an oxide or a nitride, it grew no metal, but nothing else either. For 7 precursors, its temperatures of decomposition were a mean 219 K from the published ones (42% of the absolute temperature; +162 K with its sign), or 120 K (23%; +40 K) if their carbon can become graphite, against 85 K for guessing their median. Many of the published ones are only upper bounds, and one is disputed. On the old cases, which are no test of the changes, it grew the metal in 19 of the 24 that did (RPBE in 4, and rev-vdW-DF2 in 2 if every adsorbate crowds every other), and wrongly in 3 of the 11 that didn't. It was off by 78 K (16%; +58 K) in 18 lowest reported temperatures of growth, against 47 K for guessing, and by 267 K (50%; +255 K) in 8 of decomposition, or 126 K (24%; +37 K) with graphite, against 86 K. Temperatures outside 50 to 650 °C count as those ends, and without graphite 9 of the 15 precursors didn't decompose below 650 °C. Most of the processes that grew the metal burn the ligands of Ru, Rh or Ir, and none confirms the model's growth from a chloride, or of a silicide or an aluminide. The model also missed our pass mark on published processes for Co, Cu, Ni, Pt, W and four nitrides, with no silicide or aluminide among them. They were listed beforehand, but the model was then changed after runs on closely related cycles, and a few weren't calculated. In rev-vdW-DF2 it grew the metal in 13 of 15 that did (7 if every adsorbate crowds every other, and 4 in RPBE), though two of those were only a Cu precursor's own decomposition. The count stayed at 13 until more of nitrogen's steps were added, which made it 14, but that came after these results had been seen, so the gain is no test. It grew the metal in just 2 of 12 more that had been set aside as poorer tests. It grew a conducting nitride in 2 of 10 that did, and only from 450 °C. Of 28 that gave an oxide, another nitride or nothing, it wrongly grew the conductor in 11 (4 with that crowding), and nothing in 14. With O₂ or O₃ as the only co-reactant, all 12 processes of Co, Cu, Ni and W really gave oxides, but it gave the metal in 7. It was off by a mean 122 K (23% of the absolute temperature; +89 K with its sign) in 11 lowest reported temperatures of growth, most of all on the nitrides, against 79 K for guessing their median. In 11 temperatures of decomposition, many only bounds and none on Cu or Ni, it was off by 264 K (51%; +264 K), or 135 K (26%; +84 K) with graphite, against 66 K. Those figures count as 650 °C the 2 that didn't grow below that, and the 7 that didn't decompose (1 with graphite)."], "members": [{"member": "Ni(CH2CHCH2)2", "note": "No temperature can be given in RPBE. With shared crowding, 473 K. The precursor's carbon has no sink in the model's main runs, so any that stays shuts the face, and limits the growth by assumption. A lack of deposition by the precursor alone, or a window's upper end, is therefore no sign that it's stable. In the other limit, if its carbon can also become graphite with no barrier, which may be too easy, the precursor alone first goes on depositing at 150 °C in rev-vdW-DF2. Only bare C atoms and chains become graphite, so any other fragments can jam the face, and delay that by over 100 K.", "rev-vdW-DF2": 498.0, "r²SCAN+rVV10": 573.0, "optB88-vdW": 473.0}, {"member": "Ni(CH2CHCH2)Cp", "note": "No temperature can be given in RPBE. With shared crowding, 798 K. The precursor's carbon has no sink in the model's main runs, so any that stays shuts the face, and limits the growth by assumption. A lack of deposition by the precursor alone, or a window's upper end, is therefore no sign that it's stable. In the other limit, if its carbon can also become graphite with no barrier, which may be too easy, the precursor alone first goes on depositing at 300 °C in rev-vdW-DF2. Only bare C atoms and chains become graphite, so any other fragments can jam the face, and delay that by over 100 K.", "rev-vdW-DF2": 823.0, "r²SCAN+rVV10": 873.0, "optB88-vdW": 798.0}, {"member": "Ni(CO)4", "note": "Perhaps lower in RPBE. With no Hubbard U, rev-vdW-DF2 forms NiO from its elements with a static energy of -1.50 eV, 40% less in size than r²SCAN+rVV10's -2.51, so it may miss an oxide. The precursor's carbon has no sink in the model's main runs, so any that stays shuts the face, and limits the growth by assumption. A lack of deposition by the precursor alone, or a window's upper end, is therefore no sign that it's stable. In the other limit, if its carbon can also become graphite with no barrier, which may be too easy, the precursor alone first goes on depositing at 75 °C in rev-vdW-DF2. Only bare C atoms and chains become graphite, so any other fragments can jam the face, and delay that by over 100 K.", "rev-vdW-DF2": 348.0, "r²SCAN+rVV10": 348.0, "optB88-vdW": 348.0, "RPBE": 323.0}, {"member": "Ni(EtCp)2", "note": "No temperature can be given in rev-vdW-DF2, r²SCAN+rVV10, optB88-vdW and RPBE. The precursor's carbon has no sink in the model's main runs, so any that stays shuts the face, and limits the growth by assumption. A lack of deposition by the precursor alone, or a window's upper end, is therefore no sign that it's stable. In the other limit, if its carbon can also become graphite with no barrier, which may be too easy, the precursor alone first goes on depositing at 350 °C in rev-vdW-DF2. Only bare C atoms and chains become graphite, so any other fragments can jam the face, and delay that by over 100 K."}, {"member": "Ni(Me-amd)2", "note": "No temperature can be given in rev-vdW-DF2, r²SCAN+rVV10, optB88-vdW and RPBE. The precursor's carbon has no sink in the model's main runs, so any that stays shuts the face, and limits the growth by assumption. A lack of deposition by the precursor alone, or a window's upper end, is therefore no sign that it's stable. In the other limit, if its carbon can also become graphite with no barrier, which may be too easy, the precursor alone first goes on depositing at 300 °C in rev-vdW-DF2. Only bare C atoms and chains become graphite, so any other fragments can jam the face, and delay that by over 100 K."}, {"member": "Ni(acac)2", "note": "No temperature can be given in rev-vdW-DF2, r²SCAN+rVV10, optB88-vdW and RPBE. With no Hubbard U, rev-vdW-DF2 forms NiO from its elements with a static energy of -1.50 eV, 40% less in size than r²SCAN+rVV10's -2.51, so it may miss an oxide. The precursor's carbon has no sink in the model's main runs, so any that stays shuts the face, and limits the growth by assumption. A lack of deposition by the precursor alone, or a window's upper end, is therefore no sign that it's stable. In the other limit, if its carbon can also become graphite with no barrier, which may be too easy, the precursor alone first goes on depositing at 225 °C in rev-vdW-DF2. Only bare C atoms and chains become graphite, so any other fragments can jam the face, and delay that by over 100 K."}, {"member": "Ni(dmap)2", "note": "No temperature can be given in r²SCAN+rVV10 and RPBE. With shared crowding, 473 K. With no Hubbard U, rev-vdW-DF2 forms NiO from its elements with a static energy of -1.50 eV, 40% less in size than r²SCAN+rVV10's -2.51, so it may miss an oxide. The precursor's carbon has no sink in the model's main runs, so any that stays shuts the face, and limits the growth by assumption. A lack of deposition by the precursor alone, or a window's upper end, is therefore no sign that it's stable. In the other limit, if its carbon can also become graphite with no barrier, which may be too easy, the precursor alone first goes on depositing at 150 °C in rev-vdW-DF2. Only bare C atoms and chains become graphite, so any other fragments can jam the face, and delay that by over 100 K.", "rev-vdW-DF2": 448.0, "optB88-vdW": 448.0}, {"member": "Ni(iPr-dad)2", "note": "No temperature can be given in rev-vdW-DF2, r²SCAN+rVV10, optB88-vdW and RPBE. The precursor's carbon has no sink in the model's main runs, so any that stays shuts the face, and limits the growth by assumption. A lack of deposition by the precursor alone, or a window's upper end, is therefore no sign that it's stable. In the other limit, if its carbon can also become graphite with no barrier, which may be too easy, the precursor alone first goes on depositing at 200 °C in rev-vdW-DF2. Only bare C atoms and chains become graphite, so any other fragments can jam the face, and delay that by over 100 K."}, {"member": "Ni(tmeda)Cl2", "note": "No temperature can be given in r²SCAN+rVV10. With shared crowding, 798 K. The precursor's carbon has no sink in the model's main runs, so any that stays shuts the face, and limits the growth by assumption. A lack of deposition by the precursor alone, or a window's upper end, is therefore no sign that it's stable. In the other limit, if its carbon can also become graphite with no barrier, which may be too easy, the precursor alone first goes on depositing at 500 °C in rev-vdW-DF2. Only bare C atoms and chains become graphite, so any other fragments can jam the face, and delay that by over 100 K. Each functional takes free Ni(tmeda)Cl2 at its own lowest spin, with 0 unpaired electrons in rev-vdW-DF2, but 2 in r²SCAN+rVV10 and 2 in RPBE. On the face they all began from rev-vdW-DF2's spin, so one that favours another may bind it too weakly, by up to several tenths of an eV.", "rev-vdW-DF2": 773.0, "optB88-vdW": 823.0, "RPBE": 623.0}, {"member": "NiCl2", "note": "For this halide the functionals may err downhill. rev-vdW-DF2's enthalpy of NiCl2(g) → Ni(s) + Cl2(g) at 25 °C is 0.29 eV, 63% under CCSD(T)'s 0.78 (which uses the metal's measured sublimation), and optB88-vdW's is near it. So their growth, above all by the precursor alone, may be false or begin too cold. In rev-vdW-DF2 NiCl2's dose is over 10,000 times its vapour pressure at 50 to 275 °C, so it would probably just condense there. The model doesn't let it, so any growth there may be false.", "rev-vdW-DF2": 598.0, "r²SCAN+rVV10": 923.0, "optB88-vdW": 623.0, "RPBE": 923.0}, {"member": "NiCp(NO)", "note": "With shared crowding, 823 K. With no Hubbard U, rev-vdW-DF2 forms NiO from its elements with a static energy of -1.50 eV, 40% less in size than r²SCAN+rVV10's -2.51, so it may miss an oxide. The precursor's carbon has no sink in the model's main runs, so any that stays shuts the face, and limits the growth by assumption. A lack of deposition by the precursor alone, or a window's upper end, is therefore no sign that it's stable. In the other limit, if its carbon can also become graphite with no barrier, which may be too easy, the precursor alone first goes on depositing at 300 °C in rev-vdW-DF2. Only bare C atoms and chains become graphite, so any other fragments can jam the face, and delay that by over 100 K.", "rev-vdW-DF2": 798.0, "r²SCAN+rVV10": 773.0, "optB88-vdW": 798.0, "RPBE": 673.0}, {"member": "NiCp2", "note": "No temperature can be given in rev-vdW-DF2, r²SCAN+rVV10, optB88-vdW and RPBE. The precursor's carbon has no sink in the model's main runs, so any that stays shuts the face, and limits the growth by assumption. A lack of deposition by the precursor alone, or a window's upper end, is therefore no sign that it's stable. In the other limit, if its carbon can also become graphite with no barrier, which may be too easy, the precursor alone first goes on depositing at 275 °C in rev-vdW-DF2. Only bare C atoms and chains become graphite, so any other fragments can jam the face, and delay that by over 100 K."}], "agreement": {"margin": 25.0, "all methods but RPBE": {"on_each_member's_sign": {"agree": 7, "disagree": 0}, "on_each_pair's_order": {"agree": 15, "disagree": 2, "too_close_to_tell": 4}}, "all methods": {"on_each_member's_sign": {"agree": 7, "disagree": 0}, "on_each_pair's_order": {"agree": 14, "disagree": 3, "too_close_to_tell": 4}}, "optB88-vdW against rev-vdW-DF2": {"on_each_member's_sign": {"agree": 7, "disagree": 0}, "on_each_pair's_order": {"agree": 17, "disagree": 0, "too_close_to_tell": 4}, "mean_difference": 3.57, "mean_absolute_difference_as_percent_of_the_mean_size": 2.9, "mean_absolute_difference_in_changes_between_members_as_percent_of_their_mean_size": 13.5}, "r²SCAN+rVV10 against rev-vdW-DF2": {"on_each_member's_sign": {"agree": 5, "disagree": 0}, "on_each_pair's_order": {"agree": 7, "disagree": 2, "too_close_to_tell": 1}, "mean_difference": 85.0, "mean_absolute_difference_as_percent_of_the_mean_size": 15.5, "mean_absolute_difference_in_changes_between_members_as_percent_of_their_mean_size": 62.0}, "RPBE against rev-vdW-DF2": {"on_each_member's_sign": {"agree": 4, "disagree": 0}, "on_each_pair's_order": {"agree": 3, "disagree": 2, "too_close_to_tell": 1}, "mean_difference": 6.25, "mean_absolute_difference_as_percent_of_the_mean_size": 24.8, "mean_absolute_difference_in_changes_between_members_as_percent_of_their_mean_size": 100.0}}}, {"quantity": "the lowest temperature at which one dose of the precursor by itself leaves a C atom a nm² in broken ligands, in K", "methods_and_checks": ["Our own mean-field simulations of thermal ALD on one face of the film, every 25 °C from 50 to 650 °C, with rate constants from plane-wave DFT: rev-vdW-DF2's structures and vibrations, and each functional's single points. Doses are 10 Pa of the precursor for 2 s and 100 Pa of each co-reactant for 10 s. optB88-vdW is close kin to rev-vdW-DF2, and RPBE has no dispersion, which can give a molecule a false barrier to landing. The model has only the film's own surface and buries free carbon only where a quantity says so, so it can miss the decomposition that ends a real window. It assumes that by-products never return, so that an uphill cycle can run, that a dose of Si or B limits itself, and that just one layer of a compound film can react in a cycle, and mixes freely. It also assumes that H and a co-reactant's own species don't crowd the precursor's, though in DFT's layers they do. Many windows rest on that, so a note gives rev-vdW-DF2's value with shared crowding where it differs. Each cycle has its own list of steps, whose choice can change a carbon-bearing precursor's growth hundreds of times, and decide whether there is any. A full layer can jam, since a step's products need their whole size in it, which can give a false lack of growth. Growth can be very sensitive to those sizes: making one residue 7% smaller cut one cycle's a hundredfold, and giving fragments that differ only in H their own sizes, in place of one, moved some onsets by over 200 K, in several functionals alike. Growth counts as the film's where it's near its composition, the precursor doesn't go on depositing with its residues, and no one foreign solid stays favoured, with over one atom a nm² of its foreign elements on the face, through all the doses (in unlimited growth, the precursor's) of the last cycle, or of most of the last ones where they swing. One usually is after some dose, so a real film may be impure. Growth doesn't count as self-limited where a longer dose of the precursor, or of a co-reactant with Al or Zn, was found to raise the deposit steeply, to several layers. All four functionals put every checked deposition from a halide, a carbonyl or RuO4 too far uphill, by about half of its enthalpy's mean size, so a lack of growth, or etching, may be false even where they agree. This model missed our pass mark against published processes (70% of each outcome right, and temperatures within 50 K, better than guessing their median and 75% in order). So did an earlier version, whose cases guided its changes. It ran at its own doses, on flat faces, and is fitted to no case, but wasn't built blind to any. Growth counted, self-limited or not, at any temperature that the paper tried, unless one foreign solid stayed favoured. The figures are rev-vdW-DF2's. Its new cases are too few for a pass. Of 6 processes that grew the metal, it grew it in 3, but all of those are just old cases with one more dose. In 6 that grew an oxide or a nitride, it grew no metal, but nothing else either. For 7 precursors, its temperatures of decomposition were a mean 219 K from the published ones (42% of the absolute temperature; +162 K with its sign), or 120 K (23%; +40 K) if their carbon can become graphite, against 85 K for guessing their median. Many of the published ones are only upper bounds, and one is disputed. On the old cases, which are no test of the changes, it grew the metal in 19 of the 24 that did (RPBE in 4, and rev-vdW-DF2 in 2 if every adsorbate crowds every other), and wrongly in 3 of the 11 that didn't. It was off by 78 K (16%; +58 K) in 18 lowest reported temperatures of growth, against 47 K for guessing, and by 267 K (50%; +255 K) in 8 of decomposition, or 126 K (24%; +37 K) with graphite, against 86 K. Temperatures outside 50 to 650 °C count as those ends, and without graphite 9 of the 15 precursors didn't decompose below 650 °C. Most of the processes that grew the metal burn the ligands of Ru, Rh or Ir, and none confirms the model's growth from a chloride, or of a silicide or an aluminide. The model also missed our pass mark on published processes for Co, Cu, Ni, Pt, W and four nitrides, with no silicide or aluminide among them. They were listed beforehand, but the model was then changed after runs on closely related cycles, and a few weren't calculated. In rev-vdW-DF2 it grew the metal in 13 of 15 that did (7 if every adsorbate crowds every other, and 4 in RPBE), though two of those were only a Cu precursor's own decomposition. The count stayed at 13 until more of nitrogen's steps were added, which made it 14, but that came after these results had been seen, so the gain is no test. It grew the metal in just 2 of 12 more that had been set aside as poorer tests. It grew a conducting nitride in 2 of 10 that did, and only from 450 °C. Of 28 that gave an oxide, another nitride or nothing, it wrongly grew the conductor in 11 (4 with that crowding), and nothing in 14. With O₂ or O₃ as the only co-reactant, all 12 processes of Co, Cu, Ni and W really gave oxides, but it gave the metal in 7. It was off by a mean 122 K (23% of the absolute temperature; +89 K with its sign) in 11 lowest reported temperatures of growth, most of all on the nitrides, against 79 K for guessing their median. In 11 temperatures of decomposition, many only bounds and none on Cu or Ni, it was off by 264 K (51%; +264 K), or 135 K (26%; +84 K) with graphite, against 66 K. Those figures count as 650 °C the 2 that didn't grow below that, and the 7 that didn't decompose (1 with graphite)."], "members": [{"member": "Ni(CH2CHCH2)2", "note": "Perhaps lower in rev-vdW-DF2, r²SCAN+rVV10 and optB88-vdW. The precursor's carbon has no sink in the model's main runs, so any that stays shuts the face, and limits the growth by assumption. A lack of deposition by the precursor alone, or a window's upper end, is therefore no sign that it's stable. In the other limit, if its carbon can also become graphite with no barrier, which may be too easy, the precursor alone first goes on depositing at 150 °C in rev-vdW-DF2. Only bare C atoms and chains become graphite, so any other fragments can jam the face, and delay that by over 100 K.", "rev-vdW-DF2": 323.0, "r²SCAN+rVV10": 323.0, "optB88-vdW": 323.0, "RPBE": 923.0}, {"member": "Ni(CH2CHCH2)Cp", "note": "None up to 923 K in RPBE. Perhaps lower in rev-vdW-DF2, r²SCAN+rVV10 and optB88-vdW. The precursor's carbon has no sink in the model's main runs, so any that stays shuts the face, and limits the growth by assumption. A lack of deposition by the precursor alone, or a window's upper end, is therefore no sign that it's stable. In the other limit, if its carbon can also become graphite with no barrier, which may be too easy, the precursor alone first goes on depositing at 300 °C in rev-vdW-DF2. Only bare C atoms and chains become graphite, so any other fragments can jam the face, and delay that by over 100 K.", "rev-vdW-DF2": 323.0, "r²SCAN+rVV10": 323.0, "optB88-vdW": 323.0}, {"member": "Ni(CO)4", "note": "None up to 923 K in rev-vdW-DF2, r²SCAN+rVV10, optB88-vdW and RPBE. With no Hubbard U, rev-vdW-DF2 forms NiO from its elements with a static energy of -1.50 eV, 40% less in size than r²SCAN+rVV10's -2.51, so it may miss an oxide. The precursor's carbon has no sink in the model's main runs, so any that stays shuts the face, and limits the growth by assumption. A lack of deposition by the precursor alone, or a window's upper end, is therefore no sign that it's stable. In the other limit, if its carbon can also become graphite with no barrier, which may be too easy, the precursor alone first goes on depositing at 75 °C in rev-vdW-DF2. Only bare C atoms and chains become graphite, so any other fragments can jam the face, and delay that by over 100 K."}, {"member": "Ni(EtCp)2", "note": "None up to 923 K in RPBE. Perhaps lower in rev-vdW-DF2, r²SCAN+rVV10 and optB88-vdW. The precursor's carbon has no sink in the model's main runs, so any that stays shuts the face, and limits the growth by assumption. A lack of deposition by the precursor alone, or a window's upper end, is therefore no sign that it's stable. In the other limit, if its carbon can also become graphite with no barrier, which may be too easy, the precursor alone first goes on depositing at 350 °C in rev-vdW-DF2. Only bare C atoms and chains become graphite, so any other fragments can jam the face, and delay that by over 100 K.", "rev-vdW-DF2": 323.0, "r²SCAN+rVV10": 323.0, "optB88-vdW": 323.0}, {"member": "Ni(Me-amd)2", "note": "None up to 923 K in RPBE. Perhaps lower in rev-vdW-DF2, r²SCAN+rVV10 and optB88-vdW. The precursor's carbon has no sink in the model's main runs, so any that stays shuts the face, and limits the growth by assumption. A lack of deposition by the precursor alone, or a window's upper end, is therefore no sign that it's stable. In the other limit, if its carbon can also become graphite with no barrier, which may be too easy, the precursor alone first goes on depositing at 300 °C in rev-vdW-DF2. Only bare C atoms and chains become graphite, so any other fragments can jam the face, and delay that by over 100 K.", "rev-vdW-DF2": 323.0, "r²SCAN+rVV10": 323.0, "optB88-vdW": 323.0}, {"member": "Ni(acac)2", "note": "None up to 923 K in RPBE. Perhaps lower in rev-vdW-DF2, r²SCAN+rVV10 and optB88-vdW. With no Hubbard U, rev-vdW-DF2 forms NiO from its elements with a static energy of -1.50 eV, 40% less in size than r²SCAN+rVV10's -2.51, so it may miss an oxide. The precursor's carbon has no sink in the model's main runs, so any that stays shuts the face, and limits the growth by assumption. A lack of deposition by the precursor alone, or a window's upper end, is therefore no sign that it's stable. In the other limit, if its carbon can also become graphite with no barrier, which may be too easy, the precursor alone first goes on depositing at 225 °C in rev-vdW-DF2. Only bare C atoms and chains become graphite, so any other fragments can jam the face, and delay that by over 100 K.", "rev-vdW-DF2": 323.0, "r²SCAN+rVV10": 323.0, "optB88-vdW": 323.0}, {"member": "Ni(dmap)2", "note": "None up to 923 K in RPBE. Perhaps lower in rev-vdW-DF2, r²SCAN+rVV10 and optB88-vdW. With no Hubbard U, rev-vdW-DF2 forms NiO from its elements with a static energy of -1.50 eV, 40% less in size than r²SCAN+rVV10's -2.51, so it may miss an oxide. The precursor's carbon has no sink in the model's main runs, so any that stays shuts the face, and limits the growth by assumption. A lack of deposition by the precursor alone, or a window's upper end, is therefore no sign that it's stable. In the other limit, if its carbon can also become graphite with no barrier, which may be too easy, the precursor alone first goes on depositing at 150 °C in rev-vdW-DF2. Only bare C atoms and chains become graphite, so any other fragments can jam the face, and delay that by over 100 K.", "rev-vdW-DF2": 323.0, "r²SCAN+rVV10": 323.0, "optB88-vdW": 323.0}, {"member": "Ni(iPr-dad)2", "note": "None up to 923 K in RPBE. Perhaps lower in rev-vdW-DF2, r²SCAN+rVV10 and optB88-vdW. The precursor's carbon has no sink in the model's main runs, so any that stays shuts the face, and limits the growth by assumption. A lack of deposition by the precursor alone, or a window's upper end, is therefore no sign that it's stable. In the other limit, if its carbon can also become graphite with no barrier, which may be too easy, the precursor alone first goes on depositing at 200 °C in rev-vdW-DF2. Only bare C atoms and chains become graphite, so any other fragments can jam the face, and delay that by over 100 K.", "rev-vdW-DF2": 323.0, "r²SCAN+rVV10": 323.0, "optB88-vdW": 323.0}, {"member": "Ni(tmeda)Cl2", "note": "With shared crowding, 723 K. The precursor's carbon has no sink in the model's main runs, so any that stays shuts the face, and limits the growth by assumption. A lack of deposition by the precursor alone, or a window's upper end, is therefore no sign that it's stable. In the other limit, if its carbon can also become graphite with no barrier, which may be too easy, the precursor alone first goes on depositing at 500 °C in rev-vdW-DF2. Only bare C atoms and chains become graphite, so any other fragments can jam the face, and delay that by over 100 K. Each functional takes free Ni(tmeda)Cl2 at its own lowest spin, with 0 unpaired electrons in rev-vdW-DF2, but 2 in r²SCAN+rVV10 and 2 in RPBE. On the face they all began from rev-vdW-DF2's spin, so one that favours another may bind it too weakly, by up to several tenths of an eV.", "rev-vdW-DF2": 698.0, "r²SCAN+rVV10": 773.0, "optB88-vdW": 748.0, "RPBE": 423.0}, {"member": "NiCp(NO)", "note": "Perhaps lower in rev-vdW-DF2, r²SCAN+rVV10 and optB88-vdW. With no Hubbard U, rev-vdW-DF2 forms NiO from its elements with a static energy of -1.50 eV, 40% less in size than r²SCAN+rVV10's -2.51, so it may miss an oxide. The precursor's carbon has no sink in the model's main runs, so any that stays shuts the face, and limits the growth by assumption. A lack of deposition by the precursor alone, or a window's upper end, is therefore no sign that it's stable. In the other limit, if its carbon can also become graphite with no barrier, which may be too easy, the precursor alone first goes on depositing at 300 °C in rev-vdW-DF2. Only bare C atoms and chains become graphite, so any other fragments can jam the face, and delay that by over 100 K.", "rev-vdW-DF2": 323.0, "r²SCAN+rVV10": 323.0, "optB88-vdW": 323.0, "RPBE": 448.0}, {"member": "NiCp2", "note": "None up to 923 K in RPBE. Perhaps lower in rev-vdW-DF2, r²SCAN+rVV10 and optB88-vdW. With shared crowding, 348 K. The precursor's carbon has no sink in the model's main runs, so any that stays shuts the face, and limits the growth by assumption. A lack of deposition by the precursor alone, or a window's upper end, is therefore no sign that it's stable. In the other limit, if its carbon can also become graphite with no barrier, which may be too easy, the precursor alone first goes on depositing at 275 °C in rev-vdW-DF2. Only bare C atoms and chains become graphite, so any other fragments can jam the face, and delay that by over 100 K.", "rev-vdW-DF2": 323.0, "r²SCAN+rVV10": 323.0, "optB88-vdW": 323.0}], "agreement": {"margin": 25.0, "all methods but RPBE": {"on_each_member's_sign": {"agree": 10, "disagree": 0}, "on_each_pair's_order": {"agree": 9, "disagree": 0, "too_close_to_tell": 36}}, "all methods": {"on_each_member's_sign": {"agree": 10, "disagree": 0}, "on_each_pair's_order": {"agree": 7, "disagree": 1, "too_close_to_tell": 37}}, "r²SCAN+rVV10 against rev-vdW-DF2": {"on_each_member's_sign": {"agree": 10, "disagree": 0}, "on_each_pair's_order": {"agree": 9, "disagree": 0, "too_close_to_tell": 36}, "mean_difference": 7.5, "mean_absolute_difference_as_percent_of_the_mean_size": 2.1, "mean_absolute_difference_in_changes_between_members_as_percent_of_their_mean_size": 20.0}, "optB88-vdW against rev-vdW-DF2": {"on_each_member's_sign": {"agree": 10, "disagree": 0}, "on_each_pair's_order": {"agree": 9, "disagree": 0, "too_close_to_tell": 36}, "mean_difference": 5.0, "mean_absolute_difference_as_percent_of_the_mean_size": 1.4, "mean_absolute_difference_in_changes_between_members_as_percent_of_their_mean_size": 13.3}, "RPBE against rev-vdW-DF2": {"on_each_member's_sign": {"agree": 3, "disagree": 0}, "on_each_pair's_order": {"agree": 0, "disagree": 1, "too_close_to_tell": 2}, "mean_difference": 150.0, "mean_absolute_difference_as_percent_of_the_mean_size": 74.4, "mean_absolute_difference_in_changes_between_members_as_percent_of_their_mean_size": 233.3}}}, {"quantity": "the lowest temperature at which the precursor by itself goes on depositing if its carbon can also become graphite with no barrier, in K", "methods_and_checks": ["Our own mean-field simulations of thermal ALD on one face of the film, every 25 °C from 50 to 650 °C, with rate constants from plane-wave DFT: rev-vdW-DF2's structures and vibrations, and each functional's single points. Doses are 10 Pa of the precursor for 2 s and 100 Pa of each co-reactant for 10 s. optB88-vdW is close kin to rev-vdW-DF2, and RPBE has no dispersion, which can give a molecule a false barrier to landing. The model has only the film's own surface and buries free carbon only where a quantity says so, so it can miss the decomposition that ends a real window. It assumes that by-products never return, so that an uphill cycle can run, that a dose of Si or B limits itself, and that just one layer of a compound film can react in a cycle, and mixes freely. It also assumes that H and a co-reactant's own species don't crowd the precursor's, though in DFT's layers they do. Many windows rest on that, so a note gives rev-vdW-DF2's value with shared crowding where it differs. Each cycle has its own list of steps, whose choice can change a carbon-bearing precursor's growth hundreds of times, and decide whether there is any. A full layer can jam, since a step's products need their whole size in it, which can give a false lack of growth. Growth can be very sensitive to those sizes: making one residue 7% smaller cut one cycle's a hundredfold, and giving fragments that differ only in H their own sizes, in place of one, moved some onsets by over 200 K, in several functionals alike. Growth counts as the film's where it's near its composition, the precursor doesn't go on depositing with its residues, and no one foreign solid stays favoured, with over one atom a nm² of its foreign elements on the face, through all the doses (in unlimited growth, the precursor's) of the last cycle, or of most of the last ones where they swing. One usually is after some dose, so a real film may be impure. Growth doesn't count as self-limited where a longer dose of the precursor, or of a co-reactant with Al or Zn, was found to raise the deposit steeply, to several layers. All four functionals put every checked deposition from a halide, a carbonyl or RuO4 too far uphill, by about half of its enthalpy's mean size, so a lack of growth, or etching, may be false even where they agree. This model missed our pass mark against published processes (70% of each outcome right, and temperatures within 50 K, better than guessing their median and 75% in order). So did an earlier version, whose cases guided its changes. It ran at its own doses, on flat faces, and is fitted to no case, but wasn't built blind to any. Growth counted, self-limited or not, at any temperature that the paper tried, unless one foreign solid stayed favoured. The figures are rev-vdW-DF2's. Its new cases are too few for a pass. Of 6 processes that grew the metal, it grew it in 3, but all of those are just old cases with one more dose. In 6 that grew an oxide or a nitride, it grew no metal, but nothing else either. For 7 precursors, its temperatures of decomposition were a mean 219 K from the published ones (42% of the absolute temperature; +162 K with its sign), or 120 K (23%; +40 K) if their carbon can become graphite, against 85 K for guessing their median. Many of the published ones are only upper bounds, and one is disputed. On the old cases, which are no test of the changes, it grew the metal in 19 of the 24 that did (RPBE in 4, and rev-vdW-DF2 in 2 if every adsorbate crowds every other), and wrongly in 3 of the 11 that didn't. It was off by 78 K (16%; +58 K) in 18 lowest reported temperatures of growth, against 47 K for guessing, and by 267 K (50%; +255 K) in 8 of decomposition, or 126 K (24%; +37 K) with graphite, against 86 K. Temperatures outside 50 to 650 °C count as those ends, and without graphite 9 of the 15 precursors didn't decompose below 650 °C. Most of the processes that grew the metal burn the ligands of Ru, Rh or Ir, and none confirms the model's growth from a chloride, or of a silicide or an aluminide. The model also missed our pass mark on published processes for Co, Cu, Ni, Pt, W and four nitrides, with no silicide or aluminide among them. They were listed beforehand, but the model was then changed after runs on closely related cycles, and a few weren't calculated. In rev-vdW-DF2 it grew the metal in 13 of 15 that did (7 if every adsorbate crowds every other, and 4 in RPBE), though two of those were only a Cu precursor's own decomposition. The count stayed at 13 until more of nitrogen's steps were added, which made it 14, but that came after these results had been seen, so the gain is no test. It grew the metal in just 2 of 12 more that had been set aside as poorer tests. It grew a conducting nitride in 2 of 10 that did, and only from 450 °C. Of 28 that gave an oxide, another nitride or nothing, it wrongly grew the conductor in 11 (4 with that crowding), and nothing in 14. With O₂ or O₃ as the only co-reactant, all 12 processes of Co, Cu, Ni and W really gave oxides, but it gave the metal in 7. It was off by a mean 122 K (23% of the absolute temperature; +89 K with its sign) in 11 lowest reported temperatures of growth, most of all on the nitrides, against 79 K for guessing their median. In 11 temperatures of decomposition, many only bounds and none on Cu or Ni, it was off by 264 K (51%; +264 K), or 135 K (26%; +84 K) with graphite, against 66 K. Those figures count as 650 °C the 2 that didn't grow below that, and the 7 that didn't decompose (1 with graphite)."], "members": [{"member": "Ni(CH2CHCH2)2", "note": "With shared crowding, 448 K. The precursor's carbon has no sink in the model's main runs, so any that stays shuts the face, and limits the growth by assumption. A lack of deposition by the precursor alone, or a window's upper end, is therefore no sign that it's stable. In the other limit, if its carbon can also become graphite with no barrier, which may be too easy, the precursor alone first goes on depositing at 150 °C in rev-vdW-DF2. Only bare C atoms and chains become graphite, so any other fragments can jam the face, and delay that by over 100 K.", "rev-vdW-DF2": 423.0, "r²SCAN+rVV10": 423.0, "optB88-vdW": 423.0, "RPBE": 848.0}, {"member": "Ni(CH2CHCH2)Cp", "note": "No temperature can be given in RPBE. With shared crowding, 598 K. The precursor's carbon has no sink in the model's main runs, so any that stays shuts the face, and limits the growth by assumption. A lack of deposition by the precursor alone, or a window's upper end, is therefore no sign that it's stable. In the other limit, if its carbon can also become graphite with no barrier, which may be too easy, the precursor alone first goes on depositing at 300 °C in rev-vdW-DF2. Only bare C atoms and chains become graphite, so any other fragments can jam the face, and delay that by over 100 K.", "rev-vdW-DF2": 573.0, "r²SCAN+rVV10": 523.0, "optB88-vdW": 573.0}, {"member": "Ni(CO)4", "note": "Perhaps lower in RPBE. With no Hubbard U, rev-vdW-DF2 forms NiO from its elements with a static energy of -1.50 eV, 40% less in size than r²SCAN+rVV10's -2.51, so it may miss an oxide. The precursor's carbon has no sink in the model's main runs, so any that stays shuts the face, and limits the growth by assumption. A lack of deposition by the precursor alone, or a window's upper end, is therefore no sign that it's stable. In the other limit, if its carbon can also become graphite with no barrier, which may be too easy, the precursor alone first goes on depositing at 75 °C in rev-vdW-DF2. Only bare C atoms and chains become graphite, so any other fragments can jam the face, and delay that by over 100 K.", "rev-vdW-DF2": 348.0, "r²SCAN+rVV10": 348.0, "optB88-vdW": 348.0, "RPBE": 323.0}, {"member": "Ni(EtCp)2", "note": "No temperature can be given in RPBE. The precursor's carbon has no sink in the model's main runs, so any that stays shuts the face, and limits the growth by assumption. A lack of deposition by the precursor alone, or a window's upper end, is therefore no sign that it's stable. In the other limit, if its carbon can also become graphite with no barrier, which may be too easy, the precursor alone first goes on depositing at 350 °C in rev-vdW-DF2. Only bare C atoms and chains become graphite, so any other fragments can jam the face, and delay that by over 100 K.", "rev-vdW-DF2": 623.0, "r²SCAN+rVV10": 598.0, "optB88-vdW": 623.0}, {"member": "Ni(Me-amd)2", "note": "No temperature can be given in RPBE. The precursor's carbon has no sink in the model's main runs, so any that stays shuts the face, and limits the growth by assumption. A lack of deposition by the precursor alone, or a window's upper end, is therefore no sign that it's stable. In the other limit, if its carbon can also become graphite with no barrier, which may be too easy, the precursor alone first goes on depositing at 300 °C in rev-vdW-DF2. Only bare C atoms and chains become graphite, so any other fragments can jam the face, and delay that by over 100 K.", "rev-vdW-DF2": 573.0, "r²SCAN+rVV10": 573.0, "optB88-vdW": 573.0}, {"member": "Ni(acac)2", "note": "No temperature can be given in RPBE. With no Hubbard U, rev-vdW-DF2 forms NiO from its elements with a static energy of -1.50 eV, 40% less in size than r²SCAN+rVV10's -2.51, so it may miss an oxide. The precursor's carbon has no sink in the model's main runs, so any that stays shuts the face, and limits the growth by assumption. A lack of deposition by the precursor alone, or a window's upper end, is therefore no sign that it's stable. In the other limit, if its carbon can also become graphite with no barrier, which may be too easy, the precursor alone first goes on depositing at 225 °C in rev-vdW-DF2. Only bare C atoms and chains become graphite, so any other fragments can jam the face, and delay that by over 100 K.", "rev-vdW-DF2": 498.0, "r²SCAN+rVV10": 473.0, "optB88-vdW": 473.0}, {"member": "Ni(dmap)2", "note": "No temperature can be given in RPBE. With shared crowding, 448 K. With no Hubbard U, rev-vdW-DF2 forms NiO from its elements with a static energy of -1.50 eV, 40% less in size than r²SCAN+rVV10's -2.51, so it may miss an oxide. The precursor's carbon has no sink in the model's main runs, so any that stays shuts the face, and limits the growth by assumption. A lack of deposition by the precursor alone, or a window's upper end, is therefore no sign that it's stable. In the other limit, if its carbon can also become graphite with no barrier, which may be too easy, the precursor alone first goes on depositing at 150 °C in rev-vdW-DF2. Only bare C atoms and chains become graphite, so any other fragments can jam the face, and delay that by over 100 K.", "rev-vdW-DF2": 423.0, "r²SCAN+rVV10": 448.0, "optB88-vdW": 423.0}, {"member": "Ni(iPr-dad)2", "note": "No temperature can be given in RPBE. With shared crowding, 498 K. The precursor's carbon has no sink in the model's main runs, so any that stays shuts the face, and limits the growth by assumption. A lack of deposition by the precursor alone, or a window's upper end, is therefore no sign that it's stable. In the other limit, if its carbon can also become graphite with no barrier, which may be too easy, the precursor alone first goes on depositing at 200 °C in rev-vdW-DF2. Only bare C atoms and chains become graphite, so any other fragments can jam the face, and delay that by over 100 K.", "rev-vdW-DF2": 473.0, "r²SCAN+rVV10": 498.0, "optB88-vdW": 498.0}, {"member": "Ni(tmeda)Cl2", "note": "With shared crowding, 798 K. The precursor's carbon has no sink in the model's main runs, so any that stays shuts the face, and limits the growth by assumption. A lack of deposition by the precursor alone, or a window's upper end, is therefore no sign that it's stable. In the other limit, if its carbon can also become graphite with no barrier, which may be too easy, the precursor alone first goes on depositing at 500 °C in rev-vdW-DF2. Only bare C atoms and chains become graphite, so any other fragments can jam the face, and delay that by over 100 K. Each functional takes free Ni(tmeda)Cl2 at its own lowest spin, with 0 unpaired electrons in rev-vdW-DF2, but 2 in r²SCAN+rVV10 and 2 in RPBE. On the face they all began from rev-vdW-DF2's spin, so one that favours another may bind it too weakly, by up to several tenths of an eV.", "rev-vdW-DF2": 773.0, "r²SCAN+rVV10": 898.0, "optB88-vdW": 773.0, "RPBE": 598.0}, {"member": "NiCp(NO)", "note": "With shared crowding, 598 K. With no Hubbard U, rev-vdW-DF2 forms NiO from its elements with a static energy of -1.50 eV, 40% less in size than r²SCAN+rVV10's -2.51, so it may miss an oxide. The precursor's carbon has no sink in the model's main runs, so any that stays shuts the face, and limits the growth by assumption. A lack of deposition by the precursor alone, or a window's upper end, is therefore no sign that it's stable. In the other limit, if its carbon can also become graphite with no barrier, which may be too easy, the precursor alone first goes on depositing at 300 °C in rev-vdW-DF2. Only bare C atoms and chains become graphite, so any other fragments can jam the face, and delay that by over 100 K.", "rev-vdW-DF2": 573.0, "r²SCAN+rVV10": 548.0, "optB88-vdW": 598.0, "RPBE": 573.0}, {"member": "NiCp2", "note": "No temperature can be given in RPBE. With shared crowding, 573 K. The precursor's carbon has no sink in the model's main runs, so any that stays shuts the face, and limits the growth by assumption. A lack of deposition by the precursor alone, or a window's upper end, is therefore no sign that it's stable. In the other limit, if its carbon can also become graphite with no barrier, which may be too easy, the precursor alone first goes on depositing at 275 °C in rev-vdW-DF2. Only bare C atoms and chains become graphite, so any other fragments can jam the face, and delay that by over 100 K.", "rev-vdW-DF2": 548.0, "r²SCAN+rVV10": 523.0, "optB88-vdW": 548.0}], "agreement": {"margin": 25.0, "all methods but RPBE": {"on_each_member's_sign": {"agree": 11, "disagree": 0}, "on_each_pair's_order": {"agree": 42, "disagree": 0, "too_close_to_tell": 13}}, "all methods": {"on_each_member's_sign": {"agree": 11, "disagree": 0}, "on_each_pair's_order": {"agree": 39, "disagree": 2, "too_close_to_tell": 14}}, "r²SCAN+rVV10 against rev-vdW-DF2": {"on_each_member's_sign": {"agree": 11, "disagree": 0}, "on_each_pair's_order": {"agree": 43, "disagree": 0, "too_close_to_tell": 12}, "mean_difference": 2.27, "mean_absolute_difference_as_percent_of_the_mean_size": 5.6, "mean_absolute_difference_in_changes_between_members_as_percent_of_their_mean_size": 35.6}, "optB88-vdW against rev-vdW-DF2": {"on_each_member's_sign": {"agree": 11, "disagree": 0}, "on_each_pair's_order": {"agree": 46, "disagree": 0, "too_close_to_tell": 9}, "mean_difference": 2.27, "mean_absolute_difference_as_percent_of_the_mean_size": 1.3, "mean_absolute_difference_in_changes_between_members_as_percent_of_their_mean_size": 9.6}, "RPBE against rev-vdW-DF2": {"on_each_member's_sign": {"agree": 4, "disagree": 0}, "on_each_pair's_order": {"agree": 3, "disagree": 2, "too_close_to_tell": 1}, "mean_difference": 56.2, "mean_absolute_difference_as_percent_of_the_mean_size": 29.5, "mean_absolute_difference_in_changes_between_members_as_percent_of_their_mean_size": 128.1}}}, {"quantity": "the width of the film's window of self-limited growth up to 400 °C, in K (25 for each temperature in it)", "methods_and_checks": ["Our own mean-field simulations of thermal ALD on one face of the film, every 25 °C from 50 to 650 °C, with rate constants from plane-wave DFT: rev-vdW-DF2's structures and vibrations, and each functional's single points. Doses are 10 Pa of the precursor for 2 s and 100 Pa of each co-reactant for 10 s. optB88-vdW is close kin to rev-vdW-DF2, and RPBE has no dispersion, which can give a molecule a false barrier to landing. The model has only the film's own surface and buries free carbon only where a quantity says so, so it can miss the decomposition that ends a real window. It assumes that by-products never return, so that an uphill cycle can run, that a dose of Si or B limits itself, and that just one layer of a compound film can react in a cycle, and mixes freely. It also assumes that H and a co-reactant's own species don't crowd the precursor's, though in DFT's layers they do. Many windows rest on that, so a note gives rev-vdW-DF2's value with shared crowding where it differs. Each cycle has its own list of steps, whose choice can change a carbon-bearing precursor's growth hundreds of times, and decide whether there is any. A full layer can jam, since a step's products need their whole size in it, which can give a false lack of growth. Growth can be very sensitive to those sizes: making one residue 7% smaller cut one cycle's a hundredfold, and giving fragments that differ only in H their own sizes, in place of one, moved some onsets by over 200 K, in several functionals alike. Growth counts as the film's where it's near its composition, the precursor doesn't go on depositing with its residues, and no one foreign solid stays favoured, with over one atom a nm² of its foreign elements on the face, through all the doses (in unlimited growth, the precursor's) of the last cycle, or of most of the last ones where they swing. One usually is after some dose, so a real film may be impure. Growth doesn't count as self-limited where a longer dose of the precursor, or of a co-reactant with Al or Zn, was found to raise the deposit steeply, to several layers. All four functionals put every checked deposition from a halide, a carbonyl or RuO4 too far uphill, by about half of its enthalpy's mean size, so a lack of growth, or etching, may be false even where they agree. This model missed our pass mark against published processes (70% of each outcome right, and temperatures within 50 K, better than guessing their median and 75% in order). So did an earlier version, whose cases guided its changes. It ran at its own doses, on flat faces, and is fitted to no case, but wasn't built blind to any. Growth counted, self-limited or not, at any temperature that the paper tried, unless one foreign solid stayed favoured. The figures are rev-vdW-DF2's. Its new cases are too few for a pass. Of 6 processes that grew the metal, it grew it in 3, but all of those are just old cases with one more dose. In 6 that grew an oxide or a nitride, it grew no metal, but nothing else either. For 7 precursors, its temperatures of decomposition were a mean 219 K from the published ones (42% of the absolute temperature; +162 K with its sign), or 120 K (23%; +40 K) if their carbon can become graphite, against 85 K for guessing their median. Many of the published ones are only upper bounds, and one is disputed. On the old cases, which are no test of the changes, it grew the metal in 19 of the 24 that did (RPBE in 4, and rev-vdW-DF2 in 2 if every adsorbate crowds every other), and wrongly in 3 of the 11 that didn't. It was off by 78 K (16%; +58 K) in 18 lowest reported temperatures of growth, against 47 K for guessing, and by 267 K (50%; +255 K) in 8 of decomposition, or 126 K (24%; +37 K) with graphite, against 86 K. Temperatures outside 50 to 650 °C count as those ends, and without graphite 9 of the 15 precursors didn't decompose below 650 °C. Most of the processes that grew the metal burn the ligands of Ru, Rh or Ir, and none confirms the model's growth from a chloride, or of a silicide or an aluminide. The model also missed our pass mark on published processes for Co, Cu, Ni, Pt, W and four nitrides, with no silicide or aluminide among them. They were listed beforehand, but the model was then changed after runs on closely related cycles, and a few weren't calculated. In rev-vdW-DF2 it grew the metal in 13 of 15 that did (7 if every adsorbate crowds every other, and 4 in RPBE), though two of those were only a Cu precursor's own decomposition. The count stayed at 13 until more of nitrogen's steps were added, which made it 14, but that came after these results had been seen, so the gain is no test. It grew the metal in just 2 of 12 more that had been set aside as poorer tests. It grew a conducting nitride in 2 of 10 that did, and only from 450 °C. Of 28 that gave an oxide, another nitride or nothing, it wrongly grew the conductor in 11 (4 with that crowding), and nothing in 14. With O₂ or O₃ as the only co-reactant, all 12 processes of Co, Cu, Ni and W really gave oxides, but it gave the metal in 7. It was off by a mean 122 K (23% of the absolute temperature; +89 K with its sign) in 11 lowest reported temperatures of growth, most of all on the nitrides, against 79 K for guessing their median. In 11 temperatures of decomposition, many only bounds and none on Cu or Ni, it was off by 264 K (51%; +264 K), or 135 K (26%; +84 K) with graphite, against 66 K. Those figures count as 650 °C the 2 that didn't grow below that, and the 7 that didn't decompose (1 with graphite)."], "members": [{"member": "Ni(CH2CHCH2)2", "note": "With no Hubbard U, rev-vdW-DF2 forms NiO from its elements with a static energy of -1.50 eV, 40% less in size than r²SCAN+rVV10's -2.51, so it may miss an oxide. The precursor's carbon has no sink in the model's main runs, so any that stays shuts the face, and limits the growth by assumption. A lack of deposition by the precursor alone, or a window's upper end, is therefore no sign that it's stable. In the other limit, if its carbon can also become graphite with no barrier, which may be too easy, the precursor alone first goes on depositing at 150 °C in rev-vdW-DF2. Only bare C atoms and chains become graphite, so any other fragments can jam the face, and delay that by over 100 K.", "rev-vdW-DF2": 0.0, "r²SCAN+rVV10": 0.0, "optB88-vdW": 0.0, "RPBE": 0.0}, {"member": "Ni(CH2CHCH2)Cp", "note": "With no Hubbard U, rev-vdW-DF2 forms NiO from its elements with a static energy of -1.50 eV, 40% less in size than r²SCAN+rVV10's -2.51, so it may miss an oxide. The precursor's carbon has no sink in the model's main runs, so any that stays shuts the face, and limits the growth by assumption. A lack of deposition by the precursor alone, or a window's upper end, is therefore no sign that it's stable. In the other limit, if its carbon can also become graphite with no barrier, which may be too easy, the precursor alone first goes on depositing at 300 °C in rev-vdW-DF2. Only bare C atoms and chains become graphite, so any other fragments can jam the face, and delay that by over 100 K.", "rev-vdW-DF2": 0.0, "r²SCAN+rVV10": 0.0, "optB88-vdW": 0.0, "RPBE": 0.0}, {"member": "Ni(CO)4", "note": "With no Hubbard U, rev-vdW-DF2 forms NiO from its elements with a static energy of -1.50 eV, 40% less in size than r²SCAN+rVV10's -2.51, so it may miss an oxide. The precursor's carbon has no sink in the model's main runs, so any that stays shuts the face, and limits the growth by assumption. A lack of deposition by the precursor alone, or a window's upper end, is therefore no sign that it's stable. In the other limit, if its carbon can also become graphite with no barrier, which may be too easy, the precursor alone first goes on depositing at 75 °C in rev-vdW-DF2. Only bare C atoms and chains become graphite, so any other fragments can jam the face, and delay that by over 100 K.", "rev-vdW-DF2": 0.0, "r²SCAN+rVV10": 0.0, "optB88-vdW": 0.0, "RPBE": 0.0}, {"member": "Ni(EtCp)2", "note": "With no Hubbard U, rev-vdW-DF2 forms NiO from its elements with a static energy of -1.50 eV, 40% less in size than r²SCAN+rVV10's -2.51, so it may miss an oxide. The precursor's carbon has no sink in the model's main runs, so any that stays shuts the face, and limits the growth by assumption. A lack of deposition by the precursor alone, or a window's upper end, is therefore no sign that it's stable. In the other limit, if its carbon can also become graphite with no barrier, which may be too easy, the precursor alone first goes on depositing at 350 °C in rev-vdW-DF2. Only bare C atoms and chains become graphite, so any other fragments can jam the face, and delay that by over 100 K.", "rev-vdW-DF2": 0.0, "r²SCAN+rVV10": 0.0, "optB88-vdW": 0.0, "RPBE": 0.0}, {"member": "Ni(Me-amd)2", "note": "With no Hubbard U, rev-vdW-DF2 forms NiO from its elements with a static energy of -1.50 eV, 40% less in size than r²SCAN+rVV10's -2.51, so it may miss an oxide. The precursor's carbon has no sink in the model's main runs, so any that stays shuts the face, and limits the growth by assumption. A lack of deposition by the precursor alone, or a window's upper end, is therefore no sign that it's stable. In the other limit, if its carbon can also become graphite with no barrier, which may be too easy, the precursor alone first goes on depositing at 300 °C in rev-vdW-DF2. Only bare C atoms and chains become graphite, so any other fragments can jam the face, and delay that by over 100 K.", "rev-vdW-DF2": 0.0, "r²SCAN+rVV10": 0.0, "optB88-vdW": 0.0, "RPBE": 0.0}, {"member": "Ni(acac)2", "note": "With no Hubbard U, rev-vdW-DF2 forms NiO from its elements with a static energy of -1.50 eV, 40% less in size than r²SCAN+rVV10's -2.51, so it may miss an oxide. The precursor's carbon has no sink in the model's main runs, so any that stays shuts the face, and limits the growth by assumption. A lack of deposition by the precursor alone, or a window's upper end, is therefore no sign that it's stable. In the other limit, if its carbon can also become graphite with no barrier, which may be too easy, the precursor alone first goes on depositing at 225 °C in rev-vdW-DF2. Only bare C atoms and chains become graphite, so any other fragments can jam the face, and delay that by over 100 K.", "rev-vdW-DF2": 0.0, "r²SCAN+rVV10": 0.0, "optB88-vdW": 0.0, "RPBE": 0.0}, {"member": "Ni(dmap)2", "note": "With no Hubbard U, rev-vdW-DF2 forms NiO from its elements with a static energy of -1.50 eV, 40% less in size than r²SCAN+rVV10's -2.51, so it may miss an oxide. The precursor's carbon has no sink in the model's main runs, so any that stays shuts the face, and limits the growth by assumption. A lack of deposition by the precursor alone, or a window's upper end, is therefore no sign that it's stable. In the other limit, if its carbon can also become graphite with no barrier, which may be too easy, the precursor alone first goes on depositing at 150 °C in rev-vdW-DF2. Only bare C atoms and chains become graphite, so any other fragments can jam the face, and delay that by over 100 K. ", "rev-vdW-DF2": 0.0, "r²SCAN+rVV10": 0.0, "optB88-vdW": 0.0, "RPBE": 0.0}, {"member": "Ni(iPr-dad)2", "note": "With no Hubbard U, rev-vdW-DF2 forms NiO from its elements with a static energy of -1.50 eV, 40% less in size than r²SCAN+rVV10's -2.51, so it may miss an oxide. The precursor's carbon has no sink in the model's main runs, so any that stays shuts the face, and limits the growth by assumption. A lack of deposition by the precursor alone, or a window's upper end, is therefore no sign that it's stable. In the other limit, if its carbon can also become graphite with no barrier, which may be too easy, the precursor alone first goes on depositing at 200 °C in rev-vdW-DF2. Only bare C atoms and chains become graphite, so any other fragments can jam the face, and delay that by over 100 K.", "rev-vdW-DF2": 0.0, "r²SCAN+rVV10": 0.0, "optB88-vdW": 0.0, "RPBE": 0.0}, {"member": "Ni(tmeda)Cl2", "note": "With no Hubbard U, rev-vdW-DF2 forms NiO from its elements with a static energy of -1.50 eV, 40% less in size than r²SCAN+rVV10's -2.51, so it may miss an oxide. The precursor's carbon has no sink in the model's main runs, so any that stays shuts the face, and limits the growth by assumption. A lack of deposition by the precursor alone, or a window's upper end, is therefore no sign that it's stable. In the other limit, if its carbon can also become graphite with no barrier, which may be too easy, the precursor alone first goes on depositing at 500 °C in rev-vdW-DF2. Only bare C atoms and chains become graphite, so any other fragments can jam the face, and delay that by over 100 K. Each functional takes free Ni(tmeda)Cl2 at its own lowest spin, with 0 unpaired electrons in rev-vdW-DF2, but 2 in r²SCAN+rVV10 and 2 in RPBE. On the face they all began from rev-vdW-DF2's spin, so one that favours another may bind it too weakly, by up to several tenths of an eV.", "rev-vdW-DF2": 0.0, "r²SCAN+rVV10": 0.0, "optB88-vdW": 0.0, "RPBE": 0.0}, {"member": "NiCl2", "note": "For this halide the functionals may err downhill. rev-vdW-DF2's enthalpy of NiCl2(g) → Ni(s) + Cl2(g) at 25 °C is 0.29 eV, 63% under CCSD(T)'s 0.78 (which uses the metal's measured sublimation), and optB88-vdW's is near it. So their growth, above all by the precursor alone, may be false or begin too cold. With no Hubbard U, rev-vdW-DF2 forms NiO from its elements with a static energy of -1.50 eV, 40% less in size than r²SCAN+rVV10's -2.51, so it may miss an oxide. In rev-vdW-DF2 NiCl2's dose is over 10,000 times its vapour pressure at 50 to 275 °C, so it would probably just condense there. The model doesn't let it, so any growth there may be false.", "rev-vdW-DF2": 0.0, "r²SCAN+rVV10": 0.0, "optB88-vdW": 0.0, "RPBE": 0.0}, {"member": "NiCp(NO)", "note": "With no Hubbard U, rev-vdW-DF2 forms NiO from its elements with a static energy of -1.50 eV, 40% less in size than r²SCAN+rVV10's -2.51, so it may miss an oxide. The precursor's carbon has no sink in the model's main runs, so any that stays shuts the face, and limits the growth by assumption. A lack of deposition by the precursor alone, or a window's upper end, is therefore no sign that it's stable. In the other limit, if its carbon can also become graphite with no barrier, which may be too easy, the precursor alone first goes on depositing at 300 °C in rev-vdW-DF2. Only bare C atoms and chains become graphite, so any other fragments can jam the face, and delay that by over 100 K.", "rev-vdW-DF2": 0.0, "r²SCAN+rVV10": 0.0, "optB88-vdW": 0.0, "RPBE": 0.0}, {"member": "NiCp2", "note": "With no Hubbard U, rev-vdW-DF2 forms NiO from its elements with a static energy of -1.50 eV, 40% less in size than r²SCAN+rVV10's -2.51, so it may miss an oxide. The precursor's carbon has no sink in the model's main runs, so any that stays shuts the face, and limits the growth by assumption. A lack of deposition by the precursor alone, or a window's upper end, is therefore no sign that it's stable. In the other limit, if its carbon can also become graphite with no barrier, which may be too easy, the precursor alone first goes on depositing at 275 °C in rev-vdW-DF2. Only bare C atoms and chains become graphite, so any other fragments can jam the face, and delay that by over 100 K.", "rev-vdW-DF2": 0.0, "r²SCAN+rVV10": 0.0, "optB88-vdW": 0.0, "RPBE": 0.0}], "agreement": {"margin": 25.0, "all methods but RPBE": {"on_each_member's_sign": {"agree": 0, "disagree": 0, "too_close_to_tell": 12}, "on_each_pair's_order": {"agree": 0, "disagree": 0, "too_close_to_tell": 66}}, "all methods": {"on_each_member's_sign": {"agree": 0, "disagree": 0, "too_close_to_tell": 12}, "on_each_pair's_order": {"agree": 0, "disagree": 0, "too_close_to_tell": 66}}, "r²SCAN+rVV10 against rev-vdW-DF2": {"on_each_member's_sign": {"agree": 0, "disagree": 0, "too_close_to_tell": 12}, "on_each_pair's_order": {"agree": 0, "disagree": 0, "too_close_to_tell": 66}, "mean_difference": 0.0, "mean_absolute_difference_as_percent_of_the_mean_size": null, "mean_absolute_difference_in_changes_between_members_as_percent_of_their_mean_size": null}, "optB88-vdW against rev-vdW-DF2": {"on_each_member's_sign": {"agree": 0, "disagree": 0, "too_close_to_tell": 12}, "on_each_pair's_order": {"agree": 0, "disagree": 0, "too_close_to_tell": 66}, "mean_difference": 0.0, "mean_absolute_difference_as_percent_of_the_mean_size": null, "mean_absolute_difference_in_changes_between_members_as_percent_of_their_mean_size": null}, "RPBE against rev-vdW-DF2": {"on_each_member's_sign": {"agree": 0, "disagree": 0, "too_close_to_tell": 12}, "on_each_pair's_order": {"agree": 0, "disagree": 0, "too_close_to_tell": 66}, "mean_difference": 0.0, "mean_absolute_difference_as_percent_of_the_mean_size": null, "mean_absolute_difference_in_changes_between_members_as_percent_of_their_mean_size": null}}}]}